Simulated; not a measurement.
{"reaction": "AlH(C2H5)2 + SiH4 → AlH2(C2H5) + SiH3CH2CH3", "what": "Exchange of ligands in the gas: C2H5 on Al changes places with H on the Si of SiH4.", "about": "One reaction of two uncharged molecules in the gas. The first is a precursor for atomic layer or chemical vapour deposition, a fragment of one or the product of its earlier exchanges, and the other a co-reactant, etchant, by-product or radical that it may meet. Such reactions run where doses overlap, and are only analogues of those on a surface. The reaction was listed by rule, so the same pair may react faster in another way, and its molecules may never have been made. Each is taken as a monomer, though some, such as BH3 and many of Al's, dimerise. Formulas show which atoms are joined, and no multiple bonds.", "method": {"program": "PySCF 2.15.1, in Gaussian basis sets with density fitting. Elements beyond Kr have scalar-relativistic core potentials, and lighter ones no relativity.", "search": "The learned potential OrbMol-v2 searched each molecule's shapes, conformers and spins. It sought the path from random guesses with the bonds half made, and by drawing the free molecules together, and followed each saddle down on both sides. Isomers of one complex are taken to interconvert freely.", "structures": "The lowest few forms of each molecule and the lowest path's saddles were relaxed in ωB97X-D3(BJ), in def2-TZVP with def2-SVP on C and H. So were that path's intermediates, and the reactants' complex and the deepest one where the potential binds them by over 34 kJ/mol, in one whole spin. That functional also gave the harmonic vibrations (by finite differences), the dipoles, the Mayer bond orders and the Hirshfeld charges, whose free atoms are spherical, spin-restricted Hartree–Fock ones.", "energies": "Single points on those structures in def2-TZVPD, with no counterpoise correction. ωB97M-V is the main method, and each molecule has the spin that is lowest in it. Open shells are unrestricted, and so is a singlet saddle, pair's complex or molecule with a partly filled d shell, where ωB97X-D3(BJ) finds that lower. Those states were tested for stability only in that functional, from which the others start. The d⁰ molecules of Cr, Ru and Os were tested too, unless a doubt says otherwise, but are taken as open shells only where all four functionals prefer that by 8 kJ/mol or more, since exact exchange favours it. Other singlet molecules are restricted and untested. r²SCAN has no exact exchange, and usually puts barriers too low. Spin–orbit coupling is left out, but for the levels of free O, OH and halogen atoms, which are from separate first-order PBE0 runs in our DFT code.", "CCSD(T)": "On restricted Hartree–Fock orbitals with a frozen core, in def2-TZVPP, plus MP2's change on going to def2-QZVPP. It isn't extrapolated to a complete basis. Transition metals' outer s and p shells, and the d shells of Ga to Br and In to I, are correlated in these valence bases with no counterpoise correction, which overbinds their saddles and complexes (by up to 26 kJ/mol, or 39%, in a few tests in MP2).", "thermal_terms": "Ideal gases at 1 bar, of rigid rotors with unscaled harmonic vibrations, each in one conformer. The entropy of modes under about 100 cm⁻¹ is damped by Grimme's formula. All the methods share these terms.", "rates": "Transition-state theory from the free reactants over each saddle, with Eckart's tunnelling. That is in series with their meeting, as hard spheres 5 Å across, and with the products' parting, by detailed balance with such a meeting (or for a single product, with its falling apart at kT/h). They're forward rates, in the limit of high pressure, with any complex in a steady state. An error of 10 kJ/mol changes one eightfold at 300 °C. The shared entropies' error can be tenfold too, and isn't in the spread."}, "known_errors": ["Against measurements on small molecules, ωB97M-V missed three of our five marks. Its reaction enthalpies are off by 7 kJ/mol on average (8%) in 27 cases with no transition metal, which passed, and by 20 (24%) in 14 with one, which missed. Its 16 rates of abstraction are off threefold on average, which passed. Its 12 other rates are off twentyfold, and their changes between like cases by 106%, which missed. The worst are its only two of transition metals: Ti(NMe2)4 with NH3 is ten million times too slow, for no known reason, and Fe(CO)4 with H2, which changes spin, 20,000 times too fast. Its 20 activation energies are off by 7 kJ/mol (42%), which missed. In that order CCSD(T), which lacks that Ti case, is off by 6%, 16%, elevenfold, eightfold and 21%. Four more cases have no calculated rate. Nearly all the rates are of silanes and germanes, and none is of Mo, W, Ru, Rh or Ir, nor of an exchange between centres, a silylation, an addition to an oxo or a transfer of O.", "In 47 random cases with a rate, most of them small, a separate search from other random starts gave one over ten times higher in 1 (2%), by 300,000 times, and over ten times lower in 2.", "DFT refines only the potential's lowest saddle for a stage, unless that fails. "], "molecules": {"AlH(C2H5)2": {"spin": "singlet", "reacting_bonds": ["Al–C 1.96 Å, order 1.03"], "charges_e": ["Al +0.54"], "dipole_D": 0.71, "symmetry_number": 1}, "SiH4": {"spin": "singlet", "reacting_bonds": ["Si–H 1.48 Å, order 0.96"], "charges_e": ["Si +0.29"], "dipole_D": 0.0, "symmetry_number": 12}, "AlH2(C2H5)": {"spin": "singlet", "reacting_bonds": ["Al–H 1.59 Å, order 0.95"], "charges_e": ["Al +0.51"], "dipole_D": 0.8, "symmetry_number": 1}, "SiH3CH2CH3": {"spin": "singlet", "reacting_bonds": ["Si–C 1.87 Å, order 1.06"], "charges_e": ["Si +0.30"], "dipole_D": 0.87, "symmetry_number": 1}}, "reaction_enthalpy_at_298_K_kJ_mol": {"ωB97M-V": -3.3, "PW6B95-D3(BJ)": -2.5, "PBE0-D3(BJ)": -3.6, "r²SCAN-D4": -1.9, "CCSD(T)": -2.7, "range": "1.7 kJ/mol, of values near zero", "signs": "too near zero to tell"}, "of_which_zero_point_kJ_mol": 1.8, "reaction_entropy_at_298_K_J_mol_K": 22.1, "ωB97M-V_reaction_free_energy_at_1_bar_kJ_mol": {"100 °C": -12.0, "200 °C": -15.1, "300 °C": -18.2, "400 °C": -21.5}, "paths": [{"whole_spin": "singlet", "tries": 176, "path": "The lowest found. A lower one may exist.", "stages": [{"saddle_between": "the reactants' complex and the products' complex, by descents on the potential, whose saddle is like this one", "imaginary_mode_cm-1": "369i", "enthalpy_over_the_free_reactants_at_298_K_kJ_mol": {"ωB97M-V": 85.1, "PW6B95-D3(BJ)": 72.9, "PBE0-D3(BJ)": 69.1, "r²SCAN-D4": 70.3, "CCSD(T)": 88.1, "range": "19.0 kJ/mol, 25% of their mean size", "signs": "agree"}, "of_which_zero_point_kJ_mol": 14.5, "entropy_at_298_K_J_mol_K": -171.2, "parting": ["Al–C 2.11 Å, order 0.57", "Si–H 1.68 Å, order 0.44"], "forming": ["Al–H 1.66 Å, order 0.46", "Si–C 2.25 Å, order 0.52"], "other_bonds_between_the_two": ["Al–Si 2.61 Å, order 0.33"], "charge_on_the_first_reactants_atoms_e": 0.05, "structure_Å": "Al 0.00 0.00 0.00; C -0.29 0.83 -1.91; H -1.30 0.73 -1.46; H -0.46 0.31 -2.87; C -0.04 2.33 -2.13; H -0.04 2.88 -1.18; H -0.82 2.77 -2.77; H 0.93 2.51 -2.63; C 0.51 1.45 1.21; H 0.46 1.08 2.25; H -0.22 2.27 1.15; C 1.93 1.98 0.91; H 2.03 2.32 -0.13; H 2.69 1.19 1.06; H 2.21 2.83 1.56; H -1.10 -1.12 0.24; Si 1.65 -0.31 -1.99; H 3.08 -0.40 -1.55; H 1.19 -1.61 -2.54; H 1.83 0.65 -3.13; H 1.41 -0.79 -0.40"}]}], "rates": {"°C": [100, 200, 300, 400], "log10_rate_constant_cm3_per_molecule_and_s": {"ωB97M-V": [-27.2, -24.4, -22.6, -21.3], "PW6B95-D3(BJ)": [-25.5, -23.1, -21.5, -20.3], "PBE0-D3(BJ)": [-24.9, -22.7, -21.1, -20.0], "r²SCAN-D4": [-25.1, -22.8, -21.2, -20.1], "CCSD(T)": [-27.6, -24.8, -22.9, -21.5], "range": [2.7, 2.1, 1.8, 1.5]}, "ωB97M-V_log10_chance_per_collision": [-17.8, -15.1, -13.4, -12.1], "ωB97M-V_limited_at_300_°C_by": "a saddle", "ωB97M-V_tunnelling_factor_at_the_highest_saddle": [1.1, 1.1, 1.0, 1.0]}, "run_times": ["search over shapes, conformers and spins, with the learned potential OrbMol-v2, 4 runs (5 to 16 atoms): 13 to 45 s each on 4 vCPUs (AMD EPYC, Intel Xeon).", "ωB97X-D3(BJ) relaxations and vibrations, and single points in four functionals, in PySCF, 4 runs (5 to 16 atoms): 24 to 481 s each on 4 vCPUs (AMD EPYC, Intel Xeon).", "search for a reaction's path, with the learned potential OrbMol-v2, 2 runs (21 atoms): 875 to 928 s each on 16 vCPUs (AMD EPYC).", "ωB97X-D3(BJ) saddle search and vibrations, and single points in four functionals, in PySCF (21 atoms): 1,033 s on 8 vCPUs (AMD EPYC).", "CCSD(T) in a triple-zeta basis, and MP2 in that and a quadruple-zeta one, in PySCF, 2 runs (16 to 21 atoms): 647 to 2,936 s each on 16 vCPUs (AMD EPYC).", "CCSD(T) in a triple-zeta basis, and MP2 in that and a quadruple-zeta one, in PySCF, 2 runs (5 to 10 atoms): 38 to 125 s each on 4 vCPUs (AMD EPYC).", "CCSD(T) in a triple-zeta basis, and MP2 in that and a quadruple-zeta one, in PySCF (11 atoms): 120 s on 8 vCPUs (AMD EPYC)."]}